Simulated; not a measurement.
{"property": "nucleation of a metal on a surface: a small cluster, flat against heaped", "metal": "Mn", "atoms": 4, "substrate": "bare wurtzite ZnO(10-10)", "series": ["Mn clusters on bare wurtzite ZnO(10-10), by the number of atoms", "Clusters of 4 atoms on bare wurtzite ZnO(10-10), by the metal", "Clusters of 4 Mn atoms, by the substrate"], "slab": "The slab was cut from the bulk crystal, with 4 bilayers, of which the lowest 2 are held. Its back is bare and relaxed. Its cell has 128 atoms.", "method": "Plane-wave PAW DFT, with a dipole correction, a 2×2 k-mesh shifted off Γ and 0.03 eV of Gaussian smearing, from which the energies are extrapolated to none. r²SCAN+rVV10 (cutoff 570 eV) chose the structures. PBEsol (510 eV) and rev-vdW-DF2 (510 eV) relaxed those again wherever they give a value, with no wider search. All are on r²SCAN+rVV10's lattice. HSE06+D3(BJ) (510 eV) gives single points on r²SCAN+rVV10's structures. In the DFT code each final energy had a search for lower electronic states with collinear spins, which doesn't try every magnetic order. There is no spin–orbit, zero-point or thermal term, and no vibrations were calculated. The free atom is in each method's lowest state, which needn't be the real atom's.", "search": "The learned potentials PET-MAD-S v1.6.0 and PET-OMat-S v1.0.0 (with D3) and a third one relaxed 490 random, grown and altered starts, and any that split or came within 4.3 Å of its periodic image was dropped. r²SCAN+rVV10 at 450 eV on a 1×1 k-mesh shifted off Γ began to relax 23 of their low structures, and went on with 8, of which 3 had the full settings. A potential also chose some of the relaxations' steps, but every structure here ends on DFT's own forces (at most 0.06 eV/Å, or 0.08 in the other relaxed methods).", "definitions": "A cluster is heaped if an atom sits on top of others, or stands over 1.2 Å above one and clearly further from the slab, so an upright one counts. Any other is called flat, and can be tilted, puckered or even three-dimensional. Either may be a saddle. One under which a bond of the slab has parted counts apart, as reacted. Reactions, alloying and defects weren't searched for. But for their difference, the energies are of the lower of flat and heaped, and a positive binding is a gain.", "known_errors": "This method missed our own marks against measurements. In r²SCAN+rVV10, dimers' binding on metals had a median error of 47% (0.09 eV; always guessing the measured median gives 34%), too strong in 6 of 14, with the right sign in 10 of 11 changes over 0.1 eV. Lone atoms' binding, nearly all on metals, had a median error of 26% (0.53 eV; always guessing the measured median gives 15%), too strong in 21 of 26, with the right sign in 48 of 62 changes over 0.1 eV. Whether the flat cluster of six is the lower gave the observed wetting in 50 of 59 pairs, and wrongly said 'wets' in 9 and 'does not wet' in 0, while guessing that metals alone are wetted gets 50. No nitride, silica or passivated face was among these. A search of twice the effort from another seed, on 25 random pairs of this sort, ended over 0.1 eV lower for 8 of 129 structures and as much higher for 1 (by at most 1.2 eV, or 11% of that one's binding against free atoms). It found 6 forms that the first hadn't, and missed 3. With a denser mesh (and a metal one layer thicker) or a wider sheet, the binding per atom of 12 clusters of four against free atoms moved by at most 0.09 eV (2%). Heaped less flat moved by at most 0.11 eV (10% of its mean size), but for one case whose new search missed the lowest heap, by 2.0 eV.", "doubts": ["Some of these results are doubtful; see the notes after them."], "note": "Its flat form's atoms differ in height by 1.1 Å, so that form isn't a level layer.", "energies_eV": {"heaped less flat, for the whole cluster (positive if flat is lower)": {"r²SCAN+rVV10": -0.11, "PBEsol": -0.02, "rev-vdW-DF2": -0.04, "HSE06+D3(BJ)": -0.09}, "binding per atom, against lone adatoms": {"r²SCAN+rVV10": 0.19, "PBEsol": 0.24, "rev-vdW-DF2": 0.1, "HSE06+D3(BJ)": 0.2}, "binding of the last atom, against a lone adatom": {"r²SCAN+rVV10": 0.32, "PBEsol": 0.65, "rev-vdW-DF2": 0.39}, "binding per atom, against free atoms": {"r²SCAN+rVV10": 2.58, "PBEsol": 2.82, "rev-vdW-DF2": 2.5, "HSE06+D3(BJ)": 2.16}, "binding against two clusters, of 2 and 2 atoms": {"r²SCAN+rVV10": -0.25, "PBEsol": -0.22, "rev-vdW-DF2": -0.29, "HSE06+D3(BJ)": 0.15}}, "agreement_on_the_sign": {"heaped less flat, for the whole cluster (positive if flat is lower)": "too close to tell, as a value is within 0.05 eV of zero", "binding per atom, against lone adatoms": "all 4 methods agree"}, "reacted_over_the_lowest_intact_in_r²SCAN+rVV10_eV": -0.52, "structures_in_r²SCAN+rVV10": {"surface_cell_ang": [[12.9, 0.0], [0.0, 10.39]], "flat": {"shape": "three-dimensional", "raised_atoms": 0, "distances_between_neighbours_ang": [2.55, 2.59, 2.68, 2.7], "each_atom's_nearest_in_the_slab_ang": ["Zn 2.75, Zn 2.75", "O 1.94", "O 1.95", "O 2.04, O 2.04"], "heights_over_the_clean_slab's_highest_atom_but_H_ang": [2.55, 1.75, 1.69, 1.47], "largest_move_of_a_slab_atom_but_H_ang": 0.68, "bader_charge_e": 1.87, "atoms'_Hirshfeld_moments_muB": [4.4, 4.7, -4.5, -4.8], "moment_of_the_cell_muB": 0.0, "highest_filled_and_lowest_empty_level_on_the_mesh_from_the_vacuum_eV": [-3.86, -3.72], "binding_within_the_cluster_lifted_off_and_frozen_eV": 2.72, "binding_of_that_frozen_cluster_to_the_slab_eV": 7.48, "distance_to_its_periodic_image_ang": 6.1, "atoms_from_its_middle_ang": ["Mn 0.04 0.48 0.68", "Mn -1.38 -1.68 -0.11", "Mn 1.30 -1.61 -0.17", "Mn 0.05 2.80 -0.39"], "nearest_slab_atoms_ang": ["O -1.55 -2.52 -1.86", "O 1.65 -2.52 -1.85", "O -1.41 2.75 -1.82", "O 1.51 2.75 -1.81", "Zn 0.06 3.27 -3.03", "Zn 1.62 0.71 -1.55", "Zn -1.48 0.71 -1.60", "Zn 0.05 -1.75 -2.85", "Zn -3.23 -1.80 -2.76", "Zn 3.32 -1.79 -2.73"]}, "heaped": {"shape": "three-dimensional", "raised_atoms": 1, "distances_between_neighbours_ang": [2.62, 2.62, 2.63, 2.89], "each_atom's_nearest_in_the_slab_ang": ["O 1.94", "Zn 3.18, Zn 3.19", "O 1.95", "O 2.04, O 2.04"], "heights_over_the_clean_slab's_highest_atom_but_H_ang": [1.67, 2.92, 1.67, 1.47], "largest_move_of_a_slab_atom_but_H_ang": 0.56, "bader_charge_e": 1.79, "atoms'_Hirshfeld_moments_muB": [4.5, -4.7, 4.5, 4.7], "moment_of_the_cell_muB": 10.0, "highest_filled_and_lowest_empty_level_on_the_mesh_from_the_vacuum_eV": [-3.79, -3.68], "binding_within_the_cluster_lifted_off_and_frozen_eV": 2.83, "binding_of_that_frozen_cluster_to_the_slab_eV": 7.48, "distance_to_its_periodic_image_ang": 6.6, "atoms_from_its_middle_ang": ["Mn -1.44 -1.44 -0.26", "Mn 0.00 0.35 0.99", "Mn 1.44 -1.44 -0.26", "Mn 0.01 2.54 -0.46"], "nearest_slab_atoms_ang": ["O -1.61 -2.48 -1.90", "O 1.61 -2.48 -1.89", "O 1.47 2.77 -1.87", "O -1.46 2.77 -1.87", "Zn -1.59 0.75 -1.74", "Zn 1.59 0.75 -1.75", "Zn 0.00 3.33 -3.07", "Zn 0.00 -1.73 -2.88", "Zn -3.28 -1.78 -2.82", "Zn 3.29 -1.78 -2.82", "O 0.00 0.20 -2.91"]}, "reacted": {"shape": "three-dimensional", "distances_between_neighbours_ang": [2.55, 2.62, 2.63, 3.1, 3.11], "each_atom's_nearest_in_the_slab_ang": ["O 1.96", "Zn 2.57, Zn 2.65", "O 1.89", "O 1.93, O 1.99, O 2.02"], "heights_over_the_clean_slab's_highest_atom_but_H_ang": [1.67, 2.33, 1.78, 0.1], "slab_bonds_parted": {"O–Zn": 3}, "largest_move_of_a_slab_atom_but_H_ang": 3.12, "bader_charge_e": 2.46, "atoms'_Hirshfeld_moments_muB": [4.7, 4.4, -4.5, -4.1], "moment_of_the_cell_muB": 0.0, "highest_filled_and_lowest_empty_level_on_the_mesh_from_the_vacuum_eV": [-4.25, -3.62], "distance_to_its_periodic_image_ang": 7.8, "atoms_from_its_middle_ang": ["Mn 0.91 1.52 0.20", "Mn -0.32 -1.24 0.86", "Mn -1.63 0.87 0.31", "Mn 1.05 -1.15 -1.37"], "nearest_slab_atoms_ang": ["O -2.07 0.85 -1.53", "O 1.17 0.76 -1.59", "O -0.45 -1.87 -2.46", "O 2.67 -1.85 -2.36", "Zn 0.75 -3.45 0.09", "Zn -1.99 -1.34 -1.20", "Zn 1.09 3.82 -1.19", "Zn -0.48 1.43 -2.50", "Zn 2.84 1.45 -2.40", "Zn -0.48 -3.85 -2.42", "Zn -0.48 -1.22 -4.30", "Zn 2.72 -3.85 -2.31", "Zn 4.33 -1.07 -1.81", "Zn 2.73 -1.22 -4.28"]}}, "states_in_HSE06+D3(BJ)": {"flat": {"moment_of_the_cell_muB": 0.0, "highest_filled_and_lowest_empty_level_on_the_mesh_from_the_vacuum_eV": [-3.66, -3.41]}, "heaped": {"moment_of_the_cell_muB": 10.0, "highest_filled_and_lowest_empty_level_on_the_mesh_from_the_vacuum_eV": [-3.57, -3.34]}, "clean slab": {"band_edges_from_the_vacuum_on_a_2x2_mesh_through_Gamma_eV": [-6.7, -4.17]}, "D3's_part_of_heaped_less_flat_which_can_jump_with_coordination_eV": 0.01}, "lone_adatom": {"binding_against_the_free_atom_eV": {"r²SCAN+rVV10": 2.39, "PBEsol": 2.58, "rev-vdW-DF2": 2.4, "HSE06+D3(BJ)": 1.96}, "in_r²SCAN+rVV10": {"each_atom's_nearest_in_the_slab_ang": ["O 2.03, O 2.04"], "heights_over_the_clean_slab's_highest_atom_but_H_ang": [1.45], "largest_move_of_a_slab_atom_but_H_ang": 0.35, "bader_charge_e": 0.74, "atoms'_Hirshfeld_moments_muB": [4.9], "moment_of_the_cell_muB": 5.0, "highest_filled_and_lowest_empty_level_on_the_mesh_from_the_vacuum_eV": [-4.61, -3.91]}}, "free_atom's_unpaired_electrons": {"r²SCAN+rVV10": 5.0, "PBEsol": 5.0, "rev-vdW-DF2": 5.0, "HSE06+D3(BJ)": 5.0}, "clean_slab_in_r²SCAN+rVV10": {"band_edges_from_the_vacuum_on_a_2x2_mesh_through_Gamma_eV": [-5.91, -4.65]}, "other_runs": "Those of the lone adatom, the clean slab and the other references are in this pair's record of two atoms, and each smaller cluster's in its own.", "notes_on_the_results": {"doubts": ["The lone adatom is only metastable. A separate search found one that stretches or opens a bond of the surface, and is more strongly bound by 0.84 eV in r²SCAN+rVV10 (26% of its binding).", "With 3 and 4 Mn a reacted structure lies lower in r²SCAN+rVV10, so the intact ones that the energies use are only metastable.", "The program questioned the state or energy of the flat cluster in HSE06+D3(BJ) (gap_may_close) and the heaped cluster in HSE06+D3(BJ) (gap_may_close)."]}, "run_times": ["relaxations with a learned potential, and not DFT, 5 runs (132 atoms): 1 to 17 s each on one shared H100.", "search for a cluster's structures on the learned potential PET-MAD-S v1.6.0 (132 atoms): 763 s on 8 vCPUs (AMD EPYC).", "search for a cluster's structures on the learned potential PET-OMat-S v1.0.0 (132 atoms): 927 s on 8 vCPUs (AMD EPYC).", "r²SCAN+rVV10 points of a first look at a cluster, in the DFT code, 9 runs (132 atoms): 262 to 1,384 s each on 8 vCPUs (AMD EPYC, Intel Xeon).", "r²SCAN+rVV10 points of a first look at a cluster (first steps chosen on PET-MAD-S v1.6.0, corrected to them), in the DFT code, 9 runs (132 atoms): 446 to 1,271 s each on 8 vCPUs (AMD EPYC, Intel Xeon).", "r²SCAN+rVV10 points of a first look at a cluster (first steps chosen on PET-OMat-S v1.0.0, corrected to them), in the DFT code, 5 runs (132 atoms): 229 to 806 s each on 8 vCPUs (AMD EPYC, Intel Xeon).", "r²SCAN+rVV10 points that relax a cluster, in the DFT code, 5 runs (132 atoms): 205 to 611 s each on 8 vCPUs (AMD EPYC, Intel Xeon).", "r²SCAN+rVV10 points that relax a cluster (first steps chosen on PET-OMat-S v1.0.0, corrected to them), in the DFT code, 2 runs (132 atoms): 501 to 1,671 s each on 8 vCPUs (Intel Xeon).", "r²SCAN+rVV10 points that relax a cluster (first steps chosen on PET-MAD-S v1.6.0, corrected to them), in the DFT code (132 atoms): 921 s on 8 vCPUs (Intel Xeon).", "r²SCAN+rVV10 points that relax a cluster, with the search for lower states (first steps chosen on PET-MAD-S v1.6.0, corrected to them), in the DFT code (132 atoms): 1,391 s on 16 vCPUs (AMD EPYC).", "r²SCAN+rVV10 points that relax a cluster, with the search for lower states, in the DFT code, 2 runs (132 atoms): 654 to 843 s each on 16 vCPUs (AMD EPYC).", "PBEsol points that relax a cluster, with the search for lower states (first steps chosen on PET-MAD-S v1.6.0, corrected to them), in the DFT code (132 atoms): 1,018 s on 16 vCPUs (AMD EPYC).", "rev-vdW-DF2 points that relax a cluster, with the search for lower states (first steps chosen on PET-MAD-S v1.6.0, corrected to them), in the DFT code (132 atoms): 869 s on 16 vCPUs (AMD EPYC).", "HSE06+D3(BJ) single point of a cluster on its slab, with the search for lower states, in the DFT code, 2 runs (132 atoms): 3,072 to 5,753 s each on 32 vCPUs (AMD EPYC, AMD EPYC 9755).", "r²SCAN+rVV10 single points of a cluster lifted off its slab, with the search for lower states, in the DFT code, 2 runs (4 atoms): 279 to 970 s each on 8 vCPUs (Intel Xeon).", "PBEsol points that relax a cluster, with the search for lower states, in the DFT code (132 atoms): 1,457 s on 16 vCPUs (Intel Xeon).", "rev-vdW-DF2 points that relax a cluster, with the search for lower states, in the DFT code (132 atoms): 684 s on 16 vCPUs (Intel Xeon)."]}